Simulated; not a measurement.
{"material": "P6₃/mmc Zr₂InN(0001) on I4/mmm Bi₂O₂Te(101)", "family": "metals on semiconductors and insulators", "design": {"substrate": "Bi2O2Te", "film": "Zr2InN", "fit": 1}, "method": "One abrupt interface between two stoichiometric slabs in vacuum, at 0 K, with the film strained to the substrate. Indices are on the axes of each space group's standard setting. Each crystal was relaxed beforehand in r²SCAN+rVV10 in VASP. The learned potential PET-MAD ranked its faces and endings, and with D3 chose the arrangement, and but for magnetic metals and some other magnets set the film's thinning and inner displacements and each slab's far face, which DFT holds as they are. r²SCAN+rVV10 in our DFT code (PAW, 480 eV, dipole correction) relaxed up to 6 Å on each side of the interface, and the same atoms of each slab alone, for up to three pairs of endings. The values are those of the pair with the highest work of separation less the cost of its two cuts, which is the potential's less what the bare slabs gain in DFT. Band edges are those of the unstrained bulk crystals in HSE06, plus any spin–orbit shift, lined up by the atoms' potentials in each slab's middle, and followed to the interface along any field there. The spin–orbit shifts of Bi₂O₂Te are HSE06's own, on that build. They're how far the whole zone's edges move, against the mean potential, when the coupling is turned on.", "check_against_measurements": {"summary": "The barriers were compared with published measurements on 249 pairs, whatever face was measured and with a pair's two barriers related by its measured gap, and were 0.45 eV off for electrons and 0.53 for holes (root mean square), with the largest misses on wide gaps. Their differences between two substrates under one metal beat predicting none, though for electrons only narrowly without the gaps of over 5 eV, but those between two metals on one substrate didn't: they were 0.44 eV off against 0.38, though 70% of those measured at 0.2 eV or more had the right sign. The works were compared with those of 62 pairs, mostly from liquid drops on ceramics or glass and then raised by 28% (the median by which the solid metals' calculated surface energies exceed their liquids' measured surface tensions), and were 0.76 J/m² too high on average, most of all on nitrides, SiC and diamond, and their differences were worse than predicting none (1.04 against 0.54 J/m²). The dipole is unchecked. Where two metals' barriers were calculated to differ by 0.65 eV or more, the measured difference was typically a third of that, so a ranking of metals is the calculation's, and may not hold in real contacts. The 25 electron barriers that were calculated at 0.6 eV or less, with 1.5 eV or more for holes, were 0.5 eV too low on average. About a fifth of the library was added after this comparison: most of its magnets, ordered alloys and semimetals, every crystal of over 24 atoms, and those with Pr, Nd or a noble gas. Eleven electron barriers with those metals, seven of them Cr's, were then 0.77 eV off, or 0.43 without Cr on BN, which was 2.2 eV too low. Three more were stopped unfinished.", "properties": {"electron barrier": {"bar": "missed, with an error in a change of substrate of 0.63 eV, against a bar of 0.40 and 1.31 for predicting no change", "least_change_taken_as_resolved": "0.65 eV"}, "hole barrier": {"bar": "missed, with an error in a change of substrate of 0.80 eV, against a bar of 0.40 and 1.71 for predicting no change", "least_change_taken_as_resolved": "0.8 eV"}}, "failed": {"a barrier's change between two metals on one substrate": "an error of 0.44 eV, against a bar of 0.40 and 0.38 for predicting no change", "work of separation": "an error in a change of 1.04 J/m², against a bar of 0.45 and 0.54 for predicting no change"}}, "known_limit": "Against measurements of liquid metals on crystals with a gap, this method's works of separation did worse than predicting no change. They are those of ideal, clean faces, and can be many times the measured ones, above all on diamond, SiC and nitrides. Our DFT code often warns that a k-mesh, which is shifted off Γ, lacks the crystal's symmetry. For 107 bulk crystals with that warning, the HSE06 gaps were within 0.1 eV of VASP's. Its effect on the slabs is untested.", "warnings": ["Nothing tests how far the two crystals would react in time, or whether this interface could be grown. Other faces, endings or oxygen contents can give very different values."], "caution": "Some of these results are doubtful; see the notes after them.", "substrate": {"formula": "Bi2O2Te", "space_group": "I4/mmm", "lattice_lengths_A": [3.98, 3.98, 12.696], "face": "(101)", "cells_in_the_ending": 1, "outer_planes_before_relaxing": "Bi, O at 0.4 Å, Te at 1.3 Å, O at 2.3 Å", "on_the_relaxed_bare_face": "each element's outermost atom lies at a depth of 0.0 Å for Bi, 0.2 Å for O and 0.9 Å for Te", "hse06_gap_eV": 0.1, "r2scan_rvv10_gap_without_spin_orbit_coupling_eV": 0.18, "spin_orbit_coupling_included": true, "bare_ionisation_energy_eV": 4.16, "bare_electron_affinity_eV": 4.07}, "film": {"formula": "Zr2InN", "space_group": "P6_3/mmc", "lattice_lengths_A": [3.285, 3.285, 14.876], "face": "(0001)", "cells_in_the_ending": 1, "outer_planes_before_relaxing": "Zr, N at 1.3 Å, Zr at 2.5 Å", "on_the_relaxed_bare_face": "each element's outermost atom lies at a depth of 0.0 Å for Zr, 1.2 Å for N and 4.8 Å for In", "note": "The lattice lengths are the unstrained crystal's, and the bare levels the strained film's.", "bare_work_function_eV": 4.64}, "fit": "8 cells of Zr₂InN(0001) on 3 of Bi₂O₂Te(101), with [14-50] along [1-3-1], in 79.4 Å² and 154 atoms; the film is strained by +4.9% and +1.2% in the plane and −2.4% along its normal", "values": {"electron_barrier_eV": null, "hole_barrier_eV": null, "work_of_separation_J_per_m2": 3.86, "shortest_distance_across_A": 2.05, "interface_dipole_eV": null}, "standard_errors": {"electron_barrier_eV": null, "hole_barrier_eV": null, "interface_dipole_eV": null}, "definitions": {"electron_barrier_eV": "The substrate's conduction edge less the Fermi level.", "hole_barrier_eV": "The Fermi level less the substrate's valence edge.", "work_of_separation_J_per_m2": "The energy to part the interface into two relaxed slabs, with the film still strained.", "shortest_distance_across_A": "The shortest distance between an atom of the substrate and one of the film.", "interface_dipole_eV": "How far joining raises the film's levels against the substrate's, from where a common vacuum level puts them.", "standard_errors": "Rough allowances for tied endings, a field in a slab, charge in r²SCAN's bands or a semimetal's gap on the k-mesh. They aren't statistical, and leave out the method's own error."}, "search": ["the learned potential PET-MAD, with D3's dispersion, relaxed 32 placings of 2 pairs of endings, and has a work of separation of 3.96 J/m² for this one", "Bi₂O₂Te ends, before relaxing and in one cell of its face, in Bi, O at 0.4 Å, Te at 1.3 Å, O at 2.3 Å", "Zr₂InN ends, before relaxing and in one cell of its face, in Zr, N at 1.3 Å, Zr at 2.5 Å"], "other_endings": [], "bonding": "shortest distance across 2.05 Å (Zr–O, the film's atom first); contacts within 1.17 times their covalent radii and 0.7 Å of both atoms' shortest: Zr–O 11.3 per nm² at 2.05–2.19 Å, Zr–Te 2.5 per nm² at 2.96–3.10 Å, Zr–Bi 1.3 per nm² at 3.22 Å", "structure": {"cell_A": [[-5.97, -6.653, 0.0], [5.97, -6.653, 0.0], [0.0, 0.0, 50.4]], "symbols": "Bi O Te O Bi Bi O Te O Bi Bi O Te O Bi Bi O Te O Bi Bi O Te O Bi Bi O Te O Bi Bi O Te O Bi Bi O Te O Bi Bi O Te O Bi Bi O Te O Bi Bi O Te O Bi Bi O Te O Bi Bi O Te O Bi Bi O Te O Bi Bi O Te O Bi Bi O Te O Bi Bi O Te O Bi Bi O Te O Bi In Zr N Zr In Zr N Zr In Zr N Zr In Zr N Zr In Zr N Zr In Zr N Zr In Zr N Zr In Zr N Zr In Zr N Zr In Zr N Zr In Zr N Zr In Zr N Zr In Zr N Zr In Zr N Zr In Zr N Zr In Zr N Zr", "substrate_atoms": 90, "positions_from_the_learned_potential_A": [[-2.0, -5.15, 7.34], [-0.0, -4.01, 7.6], [3.98, -7.37, 8.27], [-1.99, -4.39, 9.39], [-0.0, -3.24, 9.62], [-1.99, -6.18, 10.94], [0.0, -4.95, 11.24], [3.98, -8.54, 12.18], [-1.99, -5.52, 13.13], [0.0, -4.34, 13.5], [-0.0, -0.63, 14.66], [0.0, -6.11, 15.03], [-1.99, -3.08, 15.98], [0.0, -0.05, 16.93], [0.0, -5.53, 17.29], [-0.0, -1.82, 18.46], [3.98, -7.3, 18.82], [-1.99, -4.27, 19.77], [0.0, -1.24, 20.72], [3.98, -6.72, 21.09], [-0.0, -3.01, 22.25], [3.98, -8.49, 22.62], [-1.98, -5.4, 23.74], [-0.04, -2.35, 24.64], [3.99, -7.87, 24.8], [-0.18, -3.59, 26.83], [-2.2, -2.73, 26.39], [-2.19, -5.43, 28.48], [0.6, -4.21, 30.0], [0.64, -0.94, 28.35], [1.98, -5.15, 7.34], [-1.99, -10.66, 7.6], [-3.98, -7.37, 8.27], [1.99, -4.39, 9.39], [-1.99, -9.89, 9.62], [1.99, -6.18, 10.94], [3.98, -4.95, 11.24], [-3.98, -8.54, 12.18], [1.99, -5.52, 13.13], [-1.99, -11.0, 13.5], [-1.99, -7.28, 14.66], [3.98, -6.11, 15.03], [1.99, -3.08, 15.98], [-1.99, -6.71, 16.93], [3.98, -5.53, 17.29], [-1.99, -8.47, 18.46], [-3.98, -7.3, 18.82], [1.99, -4.27, 19.77], [-1.99, -7.9, 20.72], [-3.98, -6.72, 21.09], [-1.99, -9.66, 22.25], [-3.98, -8.49, 22.62], [1.99, -5.42, 23.63], [-2.0, -9.01, 24.44], [-4.02, -8.0, 24.87], [-1.93, -10.86, 25.69], [2.11, -3.1, 26.27], [3.56, -5.97, 28.66], [-1.32, -7.75, 29.91], [-2.57, -9.06, 28.35], [-0.01, -11.81, 7.34], [1.99, -10.66, 7.6], [0.0, -7.37, 8.27], [-0.0, -11.05, 9.39], [1.99, -9.89, 9.62], [-0.0, -12.83, 10.94], [-3.98, -4.95, 11.24], [-0.0, -8.54, 12.18], [0.0, -12.17, 13.13], [1.99, -11.0, 13.5], [1.99, -7.28, 14.66], [-3.98, -6.11, 15.03], [0.0, -9.73, 15.98], [1.99, -6.71, 16.93], [-3.98, -5.53, 17.29], [1.99, -8.47, 18.46], [0.0, -7.3, 18.82], [-0.0, -10.92, 19.77], [1.99, -7.9, 20.72], [0.0, -6.72, 21.09], [1.99, -9.66, 22.25], [-0.0, -8.49, 22.62], [0.05, -12.11, 23.59], [2.03, -8.96, 24.43], [0.01, -7.89, 24.82], [2.06, -10.71, 25.89], [0.02, -9.72, 25.99], [0.56, -10.75, 28.87], [3.65, -9.19, 30.01], [0.98, -7.3, 28.42], [0.64, -7.57, 43.06], [2.61, -7.56, 40.61], [1.62, -9.22, 39.43], [0.62, -7.56, 38.21], [2.59, -7.56, 35.78], [0.64, -7.54, 33.41], [1.67, -9.24, 32.19], [2.61, -7.62, 30.95], [-2.34, -5.91, 43.06], [-0.38, -5.89, 40.61], [-1.37, -7.56, 39.43], [-2.36, -5.89, 38.21], [-0.39, -5.89, 35.78], [-2.36, -5.88, 33.38], [-1.36, -7.54, 32.4], [-0.39, -5.96, 30.8], [3.63, -5.91, 43.06], [-0.38, -12.55, 40.61], [4.6, -7.56, 39.43], [3.61, -5.89, 38.21], [-0.39, -12.54, 35.78], [3.62, -5.89, 33.36], [4.61, -7.58, 32.18], [-0.37, -12.57, 30.96], [0.64, -4.25, 43.06], [2.61, -4.23, 40.61], [1.62, -5.89, 39.43], [0.62, -4.23, 38.21], [2.59, -4.23, 35.78], [0.62, -4.24, 33.4], [1.6, -5.87, 32.17], [2.48, -4.21, 30.89], [3.63, -9.24, 43.06], [-0.38, -2.57, 40.61], [-1.37, -4.23, 39.43], [3.61, -9.22, 38.21], [-0.39, -2.57, 35.78], [3.64, -9.21, 33.43], [-1.33, -4.22, 32.17], [-0.45, -2.63, 30.81], [-2.34, -9.24, 43.06], [-0.38, -9.22, 40.61], [-1.37, -10.88, 39.43], [-2.36, -9.22, 38.21], [-0.39, -9.22, 35.78], [-2.35, -9.26, 33.4], [-1.35, -10.92, 32.15], [-0.37, -9.19, 31.05], [0.64, -0.92, 43.06], [-3.36, -7.56, 40.61], [1.62, -2.57, 39.43], [0.62, -0.9, 38.21], [-3.38, -7.56, 35.78], [0.65, -0.93, 33.35], [1.63, -2.57, 32.16], [-3.24, -7.58, 30.94], [0.64, -10.9, 43.06], [-3.36, -4.23, 40.61], [-4.35, -5.89, 39.43], [0.62, -10.88, 38.21], [-3.38, -4.23, 35.78], [0.66, -10.91, 33.38], [-4.35, -5.92, 32.11], [-3.3, -4.2, 30.9]], "relaxed_positions_A": [[-2.0, -5.15, 7.34], [-0.0, -4.01, 7.6], [3.98, -7.37, 8.27], [-1.99, -4.39, 9.39], [-0.0, -3.24, 9.62], [-1.99, -6.18, 10.94], [0.0, -4.95, 11.24], [3.98, -8.54, 12.18], [-1.99, -5.52, 13.13], [0.0, -4.34, 13.5], [0.0, -0.63, 14.66], [0.0, -6.11, 15.03], [-1.99, -3.08, 15.98], [0.0, -0.05, 16.93], [0.0, -5.53, 17.29], [0.0, -1.82, 18.46], [3.98, -7.3, 18.82], [-1.99, -4.27, 19.77], [0.0, -1.24, 20.72], [3.98, -6.72, 21.09], [0.0, -3.01, 22.25], [3.98, -8.49, 22.62], [-2.01, -5.42, 23.68], [-0.01, -2.33, 24.48], [4.05, -7.9, 24.8], [-0.22, -3.68, 27.07], [-2.11, -2.8, 26.33], [-2.2, -5.44, 28.45], [0.58, -4.24, 29.99], [0.61, -0.91, 28.39], [1.98, -5.15, 7.34], [-1.99, -10.66, 7.6], [-3.98, -7.37, 8.27], [1.99, -4.39, 9.39], [-1.99, -9.89, 9.62], [1.99, -6.18, 10.94], [3.98, -4.95, 11.24], [-3.98, -8.54, 12.18], [1.99, -5.52, 13.13], [-1.99, -11.0, 13.5], [-1.99, -7.28, 14.66], [3.98, -6.11, 15.03], [1.99, -3.08, 15.98], [-1.99, -6.71, 16.93], [3.98, -5.53, 17.29], [-1.99, -8.47, 18.46], [-3.98, -7.3, 18.82], [1.99, -4.27, 19.77], [-1.99, -7.9, 20.72], [-3.98, -6.72, 21.09], [-1.99, -9.66, 22.25], [-3.98, -8.49, 22.62], [2.0, -5.43, 23.59], [-2.01, -9.04, 24.43], [-4.03, -8.04, 24.89], [-1.93, -10.86, 25.7], [2.17, -3.11, 26.3], [3.52, -5.89, 28.68], [-1.43, -7.73, 30.0], [-2.6, -9.03, 28.38], [-0.01, -11.81, 7.34], [1.99, -10.66, 7.6], [0.0, -7.37, 8.27], [-0.0, -11.05, 9.39], [1.99, -9.89, 9.62], [-0.0, -12.83, 10.94], [-3.98, -4.95, 11.24], [0.0, -8.54, 12.18], [0.0, -12.17, 13.13], [1.99, -11.0, 13.5], [1.99, -7.28, 14.66], [-3.98, -6.11, 15.03], [0.0, -9.73, 15.98], [1.99, -6.71, 16.93], [-3.98, -5.53, 17.29], [1.99, -8.47, 18.46], [0.0, -7.3, 18.82], [0.0, -10.92, 19.77], [1.99, -7.9, 20.72], [0.0, -6.72, 21.09], [1.99, -9.66, 22.25], [0.0, -8.49, 22.62], [0.07, -12.09, 23.55], [2.04, -8.96, 24.46], [0.02, -7.88, 24.83], [2.06, -10.71, 25.9], [0.0, -9.7, 26.0], [0.54, -10.73, 28.91], [3.61, -9.22, 30.0], [1.03, -7.32, 28.34], [0.61, -7.61, 43.11], [2.57, -7.59, 40.66], [1.58, -9.26, 39.48], [0.58, -7.59, 38.26], [2.56, -7.59, 35.84], [0.62, -7.57, 33.4], [1.61, -9.26, 32.21], [2.59, -7.64, 30.98], [-2.38, -5.95, 43.11], [-0.42, -5.93, 40.66], [-1.41, -7.59, 39.48], [-2.4, -5.93, 38.26], [-0.43, -5.93, 35.84], [-2.4, -5.91, 33.39], [-1.39, -7.58, 32.48], [-0.42, -5.96, 30.81], [3.59, -5.95, 43.11], [-0.42, -12.58, 40.66], [4.56, -7.59, 39.48], [3.57, -5.93, 38.26], [-0.43, -12.58, 35.84], [3.59, -5.91, 33.38], [4.57, -7.62, 32.2], [-0.39, -12.61, 31.0], [0.61, -4.28, 43.11], [2.57, -4.27, 40.66], [1.58, -5.93, 39.48], [0.58, -4.27, 38.26], [2.56, -4.27, 35.84], [0.59, -4.27, 33.43], [1.54, -5.9, 32.18], [2.46, -4.24, 30.96], [3.59, -9.27, 43.11], [-0.42, -2.6, 40.66], [-1.41, -4.27, 39.48], [3.57, -9.26, 38.26], [-0.43, -2.6, 35.84], [3.58, -9.23, 33.44], [-1.35, -4.26, 32.16], [-0.5, -2.68, 30.87], [-2.38, -9.27, 43.11], [-0.42, -9.26, 40.66], [-1.41, -10.92, 39.48], [-2.4, -9.26, 38.26], [-0.43, -9.25, 35.84], [-2.4, -9.3, 33.43], [-1.37, -10.93, 32.2], [-0.44, -9.21, 31.08], [0.61, -0.96, 43.11], [-3.4, -7.59, 40.66], [1.58, -2.6, 39.48], [0.58, -0.94, 38.26], [-3.41, -7.59, 35.84], [0.59, -0.95, 33.38], [1.56, -2.6, 32.2], [-3.32, -7.63, 31.02], [0.61, -10.94, 43.11], [-3.4, -4.27, 40.66], [-4.39, -5.93, 39.48], [0.58, -10.92, 38.26], [-3.41, -4.27, 35.84], [0.63, -10.95, 33.39], [-4.38, -5.94, 32.16], [-3.34, -4.19, 30.95]], "largest_force_eV_per_A": 0.029}, "notes_on_the_results": {"warnings": ["Spin–orbit coupling may close or invert Bi₂O₂Te's gap, so its edges may be out by a few tenths of an eV.", "The Fermi level has reached r²SCAN's own conduction band, whose carriers hold it back, so the barriers are less sure. The edges are read just behind the relaxed atoms.", "The joined cell has rearranged, moving an atom of O in Bi₂O₂Te by 3.1 Å, and another search could end elsewhere.", "The crystals have begun to react or mix, and the values include that. These atoms have lost at least half of their shortest bonds to their own crystal, and are bonded to the other: 2 O of Bi₂O₂Te (from Bi to Zr) and 2 Bi of Bi₂O₂Te (from O to Zr).", "The comparison with measurements had no search of the whole zone, and took every spin–orbit shift from r²SCAN, so it doesn't test how the edges of Bi₂O₂Te are found here."], "why_null": "Values of electron_barrier_eV, hole_barrier_eV and interface_dipole_eV that aren't known to be sound are left out."}, "run_times": ["structure search with the learned potential PET-MAD and D3 (154 atoms): 266 s on 16 vCPUs (Intel Xeon).", "r²SCAN+rVV10 potentials and edges of a bulk crystal in our DFT code (5 atoms): 5 s on 16 vCPUs (Intel Xeon).", "HSE06 band edges of a bulk crystal in our DFT code (5 atoms): 6 s on 16 vCPUs (AMD EPYC).", "r²SCAN+rVV10 relaxation of a slab in our DFT code, 3 runs (64 to 154 atoms): 64 to 496 s each on 16 vCPUs (AMD EPYC).", "r²SCAN+rVV10 single point of a slab in our DFT code (154 atoms): 303 s on 60 vCPUs (AMD EPYC).", "r²SCAN+rVV10 single point of a slab in our DFT code, 2 runs (64 to 90 atoms): 66 to 181 s each on 16 vCPUs (AMD EPYC).", "HSE06 band edges of Bi₂O₂Te, at listed points and over the zone, in our DFT code (5 atoms): 12 s on 16 vCPUs (AMD EPYC).", "HSE06 band edges of Bi₂O₂Te over the zone, without and with spin–orbit coupling, each started from r²SCAN, in our DFT code (5 atoms): 234 s on 16 vCPUs (Intel Xeon)."]}